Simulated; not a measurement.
{"material": "amorphous Si₈₆Ta₁₄ oxide", "family": "silicate, aluminate and oxynitride glasses", "design": {"Al": 0, "Mg": 0, "Sr": 0, "La": 0, "Y": 0, "Sc": 0, "Ta": 14, "Ti": 0, "nitrogen": 0}, "nominal_atomic_percent": {"Si": 28.01, "Ta": 4.56, "O": 67.43}, "method": "One small cell of this glass, which a learned potential quenched from the melt. r²SCAN in the DFT code relaxed the atoms without spin, in a cell whose volume the potential had set, and HSE06 was run on the result. A gap lies between a cell's highest filled and lowest empty levels at Γ, so tail and defect states count. The formation energy is from the elements' crystals and O₂ and N₂ molecules, with no correction. The quench is many orders of magnitude faster than any real melt's, and the glass has no hydrogen or pores, so a deposited film may be denser or lighter. This composition may crystallise or unmix when it is really melted.", "check_against_measurements": "None of these values has been checked against measurements.", "atoms_in_the_cell": {"O": 54, "Si": 22, "Ta": 4}, "shows_crystalline_order": false, "formation_energy_ev_per_atom": -2.95, "r2scan_gap_ev": 4.776, "hse06_gap_ev": 5.954, "relaxation": {"converged": true, "steps": 7, "energy_change_ev": -0.117, "largest_force_left_ev_per_angstrom": 0.052}, "structure_from_the_learned_potential": {"cubic_cell_side_angstrom": 10.743, "positions_angstrom": {"O": [[6.062, 6.413, 8.504], [1.344, 2.21, 1.935], [6.071, 0.71, 7.437], [8.44, 5.374, 9.156], [8.023, 2.963, 5.206], [6.199, 4.819, 4.483], [9.602, 8.402, 9.593], [10.612, 3.385, 5.411], [10.177, 9.135, 7.126], [7.448, 5.048, 6.743], [3.799, 1.498, 2.929], [3.482, 7.455, 2.545], [1.697, 10.357, 6.578], [2.443, 5.088, 1.237], [8.03, 10.073, 8.361], [9.753, 1.143, 4.298], [3.199, 6.1, 4.898], [0.241, 10.212, 2.476], [4.861, 9.7, 3.203], [8.218, 7.477, 7.544], [3.628, 6.408, 7.419], [6.157, 0.931, 1.982], [1.533, 7.646, 6.345], [1.594, 1.144, 4.219], [5.508, 3.052, 0.533], [0.43, 7.939, 0.905], [4.712, 5.008, 2.282], [0.383, 3.205, 10.344], [1.012, 6.661, 3.314], [10.378, 3.993, 7.974], [5.709, 3.041, 6.332], [9.505, 4.819, 0.768], [0.363, 9.448, 4.711], [4.19, 5.053, 9.642], [2.824, 0.443, 8.638], [1.187, 0.669, 10.589], [9.411, 3.544, 3.086], [1.397, 9.003, 9.431], [5.714, 0.93, 4.691], [1.611, 4.945, 6.626], [1.479, 2.267, 7.176], [5.424, 8.469, 0.984], [2.923, 2.706, 10.729], [5.635, 9.629, 9.327], [0.505, 6.366, 9.566], [3.439, 9.924, 0.069], [7.348, 5.017, 2.163], [4.03, 7.636, 9.663], [3.739, 1.284, 6.334], [7.998, 2.646, 1.082], [5.955, 7.135, 3.185], [9.059, 7.899, 2.95], [2.516, 3.778, 3.631], [6.821, 1.071, 10.061]], "Si": [[4.659, 8.928, 10.39], [2.351, 2.214, 3.215], [8.969, 8.782, 8.151], [4.486, 6.398, 8.76], [2.415, 0.942, 7.161], [7.547, 6.062, 7.99], [0.337, 7.936, 10.055], [6.858, 3.983, 5.695], [9.454, 2.754, 4.492], [8.562, 4.006, 1.787], [0.788, 9.079, 6.28], [5.122, 0.574, 3.205], [0.292, 0.213, 3.907], [4.916, 8.214, 2.517], [6.615, 1.876, 0.725], [6.637, 0.038, 8.804], [6.095, 5.517, 3.039], [1.402, 2.203, 0.331], [2.462, 6.281, 6.321], [5.335, 1.462, 6.196], [2.184, 10.366, 9.875], [0.674, 3.632, 6.788]], "Ta": [[10.739, 8.24, 2.722], [2.65, 5.744, 3.078], [3.967, 4.176, 0.506], [10.197, 4.792, 9.721]]}}, "structure_relaxed_by_dft": {"cubic_cell_side_angstrom": 10.743, "positions_angstrom": {"O": [[6.046, 6.396, 8.514], [1.363, 2.207, 1.929], [6.055, 0.723, 7.45], [8.48, 5.44, 9.132], [8.018, 2.975, 5.207], [6.21, 4.846, 4.491], [9.595, 8.389, 9.55], [10.618, 3.372, 5.419], [10.138, 9.102, 7.078], [7.438, 5.031, 6.763], [3.798, 1.487, 2.962], [3.492, 7.447, 2.54], [1.642, 10.374, 6.594], [2.459, 5.061, 1.252], [8.028, 10.089, 8.364], [9.727, 1.138, 4.31], [3.199, 6.111, 4.909], [0.169, 10.247, 2.46], [4.842, 9.675, 3.238], [8.139, 7.513, 7.528], [3.592, 6.403, 7.461], [6.137, 0.885, 1.982], [1.527, 7.65, 6.333], [1.561, 1.156, 4.21], [5.539, 3.046, 0.574], [0.432, 7.981, 0.892], [4.71, 5.014, 2.302], [0.467, 3.255, 10.326], [1.022, 6.63, 3.307], [10.392, 4.001, 7.981], [5.695, 3.033, 6.309], [9.475, 4.762, 0.741], [0.369, 9.437, 4.673], [4.194, 5.064, 9.686], [2.85, 0.445, 8.62], [1.194, 0.69, 10.567], [9.43, 3.535, 3.094], [1.383, 9.024, 9.408], [5.733, 0.913, 4.695], [1.599, 4.95, 6.62], [1.503, 2.281, 7.178], [5.422, 8.506, 0.994], [2.972, 2.682, 10.733], [5.636, 9.629, 9.322], [0.512, 6.372, 9.589], [3.425, 9.935, 0.058], [7.35, 4.975, 2.17], [4.025, 7.648, 9.688], [3.738, 1.254, 6.299], [8.01, 2.582, 1.13], [5.994, 7.135, 3.149], [9.143, 7.896, 2.928], [2.513, 3.771, 3.643], [6.814, 1.072, 10.067]], "Si": [[4.655, 8.951, 10.399], [2.351, 2.215, 3.226], [8.945, 8.784, 8.121], [4.472, 6.398, 8.789], [2.412, 0.941, 7.146], [7.533, 6.077, 7.981], [0.324, 7.958, 10.044], [6.848, 3.986, 5.69], [9.452, 2.746, 4.504], [8.558, 3.963, 1.8], [0.77, 9.078, 6.252], [5.117, 0.547, 3.219], [0.264, 0.228, 3.886], [4.929, 8.208, 2.518], [6.615, 1.85, 0.749], [6.631, 0.045, 8.808], [6.105, 5.515, 3.033], [1.434, 2.218, 0.321], [2.457, 6.283, 6.323], [5.336, 1.453, 6.188], [2.184, 10.381, 9.855], [0.677, 3.632, 6.792]], "Ta": [[0.058, 8.271, 2.723], [2.658, 5.745, 3.086], [3.987, 4.161, 0.541], [10.2, 4.805, 9.715]]}}, "run_times": ["a learned potential's quench at 7 K/ps in LAMMPS, 4 melts to a run, 4 runs (399 atoms): 4,587 to 4,644 s each on 4 vCPUs (Intel Xeon).", "a learned potential's quench of 6 small cells in LAMMPS (80 atoms): 225 s on 4 vCPUs (AMD EPYC).", "r²SCAN relaxation, 6 runs (79 to 83 atoms): 28 to 91 s each on 16 vCPUs (AMD EPYC, Intel Xeon).", "r²SCAN single point, 6 runs (79 to 83 atoms): 7 to 15 s each on 16 vCPUs (AMD EPYC, Intel Xeon).", "HSE06 single point, 6 runs (79 to 83 atoms): 14 to 25 s each on 16 vCPUs (AMD EPYC, Intel Xeon)."]}